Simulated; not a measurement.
{"material": "Fm-3m Ag(111) on R-3 NiTiO₃(0001)", "family": "metals on semiconductors and insulators", "design": {"substrate": "NiTiO3", "film": "Ag", "fit": 1}, "method": "One abrupt interface between two stoichiometric slabs in vacuum, at 0 K, with the film strained to the substrate. Indices are on the axes of each space group's standard setting. Each crystal was relaxed beforehand in r²SCAN+rVV10 in VASP. The learned potential PET-MAD ranked its faces and endings, and with D3 chose the arrangement, and but for magnetic metals and some other magnets set the film's thinning and inner displacements and each slab's far face, which DFT holds as they are. r²SCAN+rVV10 in our DFT code (PAW, 480 eV, dipole correction) relaxed up to 6 Å on each side of the interface, and the same atoms of each slab alone, for up to three pairs of endings. The values are those of the pair with the highest work of separation less the cost of its two cuts, which is the potential's less what the bare slabs gain in DFT. Band edges are those of the unstrained bulk crystals in HSE06, plus any spin–orbit shift from r²SCAN in VASP, lined up by the atoms' potentials in each slab's middle, and followed to the interface along any field there.", "check_against_measurements": {"summary": "The barriers were compared with published measurements on 249 pairs, whatever face was measured and with a pair's two barriers related by its measured gap, and were 0.45 eV off for electrons and 0.53 for holes (root mean square), with the largest misses on wide gaps. Their differences between two substrates under one metal beat predicting none, though for electrons only narrowly without the gaps of over 5 eV, but those between two metals on one substrate didn't: they were 0.44 eV off against 0.38, though 70% of those measured at 0.2 eV or more had the right sign. The works were compared with those of 62 pairs, mostly from liquid drops on ceramics or glass and then raised by 28% (the median by which the solid metals' calculated surface energies exceed their liquids' measured surface tensions), and were 0.76 J/m² too high on average, most of all on nitrides, SiC and diamond, and their differences were worse than predicting none (1.04 against 0.54 J/m²). The dipole is unchecked. Where two metals' barriers were calculated to differ by 0.65 eV or more, the measured difference was typically a third of that, so a ranking of metals is the calculation's, and may not hold in real contacts. The 25 electron barriers that were calculated at 0.6 eV or less, with 1.5 eV or more for holes, were 0.5 eV too low on average. About a fifth of the library was added after this comparison: most of its magnets, ordered alloys and semimetals, every crystal of over 24 atoms, and those with Pr, Nd or a noble gas. Eleven electron barriers with those metals, seven of them Cr's, were then 0.77 eV off, or 0.43 without Cr on BN, which was 2.2 eV too low. Three more were stopped unfinished.", "properties": {"electron barrier": {"bar": "missed, with an error in a change of substrate of 0.63 eV, against a bar of 0.40 and 1.31 for predicting no change", "least_change_taken_as_resolved": "0.65 eV"}, "hole barrier": {"bar": "missed, with an error in a change of substrate of 0.80 eV, against a bar of 0.40 and 1.71 for predicting no change", "least_change_taken_as_resolved": "0.8 eV"}}, "failed": {"a barrier's change between two metals on one substrate": "an error of 0.44 eV, against a bar of 0.40 and 0.38 for predicting no change", "work of separation": "an error in a change of 1.04 J/m², against a bar of 0.45 and 0.54 for predicting no change"}}, "warnings": ["HSE06 can miss a magnet's gap by over 1 eV. It makes those of iron(III)'s and chromium(III)'s oxides too wide, and those of manganese(II)'s compounds too narrow.", "Nothing tests how far the two crystals would react in time, or whether this interface could be grown. Other faces, endings or oxygen contents can give very different values."], "caution": "Some of these results are doubtful; see the notes after them.", "substrate": {"formula": "NiTiO3", "space_group": "R-3", "lattice_lengths_A": [5.018, 5.018, 13.658], "face": "(0001)", "cells_in_the_ending": 1, "outer_planes_before_relaxing": "Ni, O₃ at 0.9 Å, Ti at 1.7 Å, Ti at 2.4 Å", "on_the_relaxed_bare_face": "each element's outermost atom lies at a depth of 0.0 Å for Ni, 0.5 Å for O and 1.3 Å for Ti", "hse06_gap_eV": 4.17, "r2scan_rvv10_gap_without_spin_orbit_coupling_eV": 2.34, "spin_orbit_coupling_included": false, "bare_ionisation_energy_eV": 6.54, "bare_electron_affinity_eV": 2.37}, "film": {"formula": "Ag", "space_group": "Fm-3m", "lattice_lengths_A": [4.083, 4.083, 4.083], "face": "(111)", "cells_in_the_ending": 1, "outer_planes_before_relaxing": "Ag, Ag at 2.4 Å", "note": "The lattice lengths are the unstrained crystal's, and the bare levels the strained film's.", "bare_work_function_eV": 4.51}, "fit": "3 cells of Ag(111) on 1 of NiTiO₃(0001), with [11-2] along [2-1-10], in 21.8 Å² and 55 atoms; the film is strained by +0.4% and +0.4% in the plane and −0.1% along its normal", "values": {"electron_barrier_eV": 1.73, "hole_barrier_eV": 2.43, "work_of_separation_J_per_m2": 1.12, "shortest_distance_across_A": 2.67, "interface_dipole_eV": 0.4}, "standard_errors": {}, "definitions": {"electron_barrier_eV": "The substrate's conduction edge less the Fermi level.", "hole_barrier_eV": "The Fermi level less the substrate's valence edge.", "work_of_separation_J_per_m2": "The energy to part the interface into two relaxed slabs, with the film still strained.", "shortest_distance_across_A": "The shortest distance between an atom of the substrate and one of the film.", "interface_dipole_eV": "How far joining raises the film's levels against the substrate's, from where a common vacuum level puts them."}, "search": ["the learned potential PET-MAD, with D3's dispersion, relaxed 32 placings, and has a work of separation of 0.97 J/m² for this one", "NiTiO₃ ends, before relaxing and in one cell of its face, in Ni, O₃ at 0.9 Å, Ti at 1.7 Å, Ti at 2.4 Å", "the potential has no spin, and was given Mg in place of Ni"], "other_endings": [], "bonding": "shortest distance across 2.67 Å (Ag–O, the film's atom first); contacts within 1.17 times their covalent radii and 0.7 Å of both atoms' shortest: Ag–Ni 13.8 per nm² at 2.70–2.71 Å", "magnetism": ["bulk NiTiO₃ is antiferromagnetic, with 1.6 µB on Ni, which came lowest from 8 collinear starts in VASP's r²SCAN before it was relaxed, by 3 meV for each magnetic atom; longer and non-collinear orders weren't tried, and the real crystal's may differ", "in our DFT code's spheres, which differ from VASP's, its magnetic atoms nearest the interface have 1.4 µB on Ni, against 1.5 µB on Ni at the bare face; inside the slab they have 1.6 µB on Ni", "NiTiO₃'s cells are counted as magnetic ones, and its slab's moments needn't cancel", "with spins started as in the bulk, the joined cell has −0.2 µB, and its parts 0.0"], "moments_of_the_structures_atoms_bohr_magnetons": [1.55, 0.08, 0.08, 0.08, 0.01, -0.04, -0.07, -0.07, -0.07, -1.62, -1.63, -0.07, -0.07, -0.07, -0.04, 0.05, 0.07, 0.07, 0.07, 1.62, 1.61, 0.07, 0.07, 0.07, 0.05, -0.04, -0.07, -0.07, -0.07, -1.62, -1.62, -0.07, -0.07, -0.07, -0.04, 0.0, 0.06, 0.06, 0.06, 1.42, 0.0, 0.0, 0.0, -0.0, 0.0, 0.0, 0.0, 0.0, -0.0, 0.0, -0.0, 0.0, 0.0, -0.0, 0.0], "structure": {"cell_A": [[5.018, 0.0, 0.0], [2.509, 4.346, 0.0], [0.0, 0.0, 43.2]], "symbols": "Ni O O O Ti Ti O O O Ni Ni O O O Ti Ti O O O Ni Ni O O O Ti Ti O O O Ni Ni O O O Ti Ti O O O Ni Ag Ag Ag Ag Ag Ag Ag Ag Ag Ag Ag Ag Ag Ag Ag", "substrate_atoms": 40, "positions_from_the_learned_potential_A": [[2.51, 1.45, 7.36], [6.64, 3.08, 7.72], [4.36, 1.4, 7.72], [4.05, 4.21, 7.71], [5.02, 2.9, 8.55], [7.53, 4.35, 9.05], [5.86, 4.21, 9.92], [5.74, 1.51, 9.92], [3.46, 2.97, 9.92], [2.51, 1.45, 10.88], [5.02, 2.9, 11.41], [1.69, 0.14, 12.35], [1.79, 2.81, 12.35], [4.05, 1.39, 12.35], [2.51, 4.35, 13.15], [2.51, 1.45, 13.76], [0.82, 1.31, 14.56], [3.23, 2.98, 14.56], [3.48, 0.06, 14.56], [5.02, 2.9, 15.5], [5.02, 0.0, 15.96], [4.2, 1.59, 16.9], [4.3, 4.26, 16.9], [6.56, 2.84, 16.9], [2.51, 1.45, 17.7], [5.02, 2.9, 18.32], [3.33, 2.76, 19.11], [3.23, 0.09, 19.11], [0.97, 1.51, 19.11], [5.02, 0.0, 20.03], [2.51, 1.45, 20.57], [6.68, 3.03, 21.54], [4.3, 1.39, 21.54], [4.07, 4.27, 21.54], [5.02, 2.9, 22.42], [2.51, 4.35, 22.88], [5.91, 4.16, 23.75], [5.67, 1.5, 23.75], [3.48, 3.03, 23.75], [2.51, 1.45, 24.16], [2.51, 1.46, 35.84], [3.34, 2.9, 33.49], [6.69, 2.9, 31.14], [2.51, 1.46, 28.79], [3.35, 2.92, 26.47], [5.01, 0.01, 35.84], [5.85, 1.45, 33.49], [4.18, 1.46, 31.14], [5.02, 0.01, 28.8], [5.84, 1.46, 26.47], [5.01, 2.9, 35.84], [3.34, 0.0, 33.49], [1.67, 0.01, 31.14], [5.02, 2.9, 28.81], [5.86, 4.34, 26.48]], "relaxed_positions_A": [[2.51, 1.45, 7.36], [6.64, 3.08, 7.72], [4.36, 1.4, 7.72], [4.05, 4.21, 7.71], [5.02, 2.9, 8.55], [7.53, 4.35, 9.05], [5.86, 4.21, 9.92], [5.74, 1.51, 9.92], [3.46, 2.97, 9.92], [2.51, 1.45, 10.88], [5.02, 2.9, 11.41], [1.69, 0.14, 12.35], [1.79, 2.81, 12.35], [4.05, 1.39, 12.35], [2.51, 4.35, 13.15], [2.51, 1.45, 13.76], [0.82, 1.31, 14.56], [3.23, 2.98, 14.56], [3.48, 0.06, 14.56], [5.02, 2.9, 15.5], [5.02, 0.0, 15.96], [4.2, 1.59, 16.9], [4.3, 4.26, 16.9], [6.56, 2.84, 16.9], [2.51, 1.45, 17.7], [5.02, 2.9, 18.32], [3.33, 2.76, 19.11], [3.23, 0.09, 19.11], [0.97, 1.51, 19.11], [5.02, -0.0, 20.07], [2.51, 1.45, 20.52], [6.69, 3.03, 21.49], [4.3, 1.39, 21.49], [4.07, 4.27, 21.49], [5.02, 2.9, 22.37], [2.51, 4.35, 22.84], [5.88, 4.21, 23.69], [5.73, 1.5, 23.7], [3.45, 2.99, 23.7], [2.51, 1.45, 24.26], [2.51, 1.45, 35.74], [3.35, 2.89, 33.39], [6.69, 2.9, 31.04], [2.51, 1.45, 28.69], [3.35, 2.93, 26.37], [5.02, 0.0, 35.74], [5.86, 1.45, 33.39], [4.18, 1.45, 31.04], [5.02, 0.01, 28.7], [5.83, 1.47, 26.37], [5.02, 2.9, 35.74], [3.35, -0.0, 33.39], [1.67, 0.0, 31.04], [5.02, 2.9, 28.71], [5.86, 4.34, 26.38]], "largest_force_eV_per_A": 0.069}, "notes_on_the_results": {"known_limit": "Against measurements of liquid metals on crystals with a gap, this method's works of separation did worse than predicting no change. They are those of ideal, clean faces, and can be many times the measured ones, above all on diamond, SiC and nitrides. Our DFT code often warns that a k-mesh, which is shifted off Γ, lacks the crystal's symmetry. For 107 bulk crystals with that warning, the HSE06 gaps were within 0.1 eV of VASP's. Its effect on the slabs is untested. "}, "run_times": ["structure search with the learned potential PET-MAD and D3 (55 atoms): 129 s on 16 vCPUs (AMD EPYC).", "r²SCAN+rVV10 potentials and edges of a bulk crystal in our DFT code (20 atoms): 50 s on 16 vCPUs (Intel Xeon).", "HSE06 band edges of a bulk crystal in our DFT code (20 atoms): 26 s on 60 vCPUs (Intel Xeon).", "r²SCAN+rVV10 relaxation of a slab in our DFT code, 3 runs (15 to 55 atoms): 24 to 612 s each on 16 vCPUs (AMD EPYC).", "r²SCAN+rVV10 single point of a slab in our DFT code, 3 runs (15 to 55 atoms): 14 to 409 s each on 16 vCPUs (AMD EPYC)."]}